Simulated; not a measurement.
{"material": "Fm-3m CeO₂(111) on P6₃/mmc MoSe₂(0001)", "family": "junctions of semiconductors and insulators", "design": {"substrate": "MoSe2", "film": "CeO2", "fit": 1}, "method": "One abrupt interface between two stoichiometric slabs in vacuum, at 0 K, with the film strained to the substrate. Indices are on the axes of each space group's standard setting. Each crystal was relaxed beforehand in r²SCAN+rVV10 in VASP. The learned potential PET-MAD ranked its faces and endings, and with D3 chose the arrangement, and but for magnetic metals and some other magnets set the film's thinning and inner displacements and each slab's far face, which DFT holds as they are. r²SCAN+rVV10 in our DFT code (PAW, 480 eV, dipole correction) relaxed up to 6 Å on each side of the interface, and the same atoms of each slab alone, for up to three pairs of endings. The values are those of the pair with the highest work of separation less the cost of its two cuts, which is the potential's less what the bare slabs gain in DFT. Band edges are those of the unstrained bulk crystals in HSE06, plus any spin–orbit shift from r²SCAN in VASP, lined up by the atoms' potentials in each slab's middle, and followed to the interface along any field there.", "check_against_measurements": {"summary": "The valence offsets were compared with published measurements on 103 pairs, whatever face was measured, and the conduction offsets on 40, many of them derived from measured gaps. They were 0.91 and 0.93 eV off (root mean square). Half of the valence offsets were within 0.38 eV, but 19 missed by over 1 eV, and the worst by 3.9 eV. Sorted afterwards, those with a face that is said to be made neutral by a partly filled plane, or with a warning of a field, did no better than predicting no change, and those with a gap of over 6 eV were about 1.2 eV off. The work and the dipole are unchecked. About a fifth of the library was added after this comparison: most of its magnets, ordered alloys and semimetals, every crystal of over 24 atoms, and those with Pr, Nd or a noble gas.", "properties": {"valence offset": {"bar": "missed, with a mean error in a change of 0.92 eV, against a bar of 0.35 and 1.76 for predicting no change", "least_change_taken_as_resolved": "0.95 eV"}, "conduction offset": {"bar": "missed, with a mean error in a change of 0.70 eV, against a bar of 0.35 and 1.42 for predicting no change", "least_change_taken_as_resolved": "0.95 eV"}}}, "warnings": ["Nothing tests how far the two crystals would react in time, or whether this interface could be grown. Other faces, endings or oxygen contents can give very different values."], "substrate": {"formula": "MoSe2", "space_group": "P6_3/mmc", "lattice_lengths_A": [3.31, 3.31, 13.126], "face": "(0001)", "cells_in_the_ending": 1, "outer_planes_before_relaxing": "Se, Mo at 1.7 Å", "on_the_relaxed_bare_face": "each element's outermost atom lies at a depth of 0.0 Å for Se and 1.7 Å for Mo", "hse06_gap_eV": 1.4, "r2scan_rvv10_gap_without_spin_orbit_coupling_eV": 1.0, "spin_orbit_coupling_included": true, "bare_ionisation_energy_eV": 5.4, "bare_electron_affinity_eV": 4.0}, "film": {"formula": "CeO2", "space_group": "Fm-3m", "lattice_lengths_A": [5.422, 5.422, 5.422], "face": "(111)", "cells_in_the_ending": 1, "outer_planes_before_relaxing": "O, Ce at 0.8 Å, O at 1.6 Å", "on_the_relaxed_bare_face": "each element's outermost atom lies at a depth of 0.0 Å for O and 0.8 Å for Ce", "note": "The lattice lengths are the unstrained crystal's, and the bare levels the strained film's.", "hse06_gap_eV": 3.48, "r2scan_rvv10_gap_without_spin_orbit_coupling_eV": 2.23, "spin_orbit_coupling_included": true, "bare_ionisation_energy_eV": 7.25, "bare_electron_affinity_eV": 3.78}, "fit": "3 cells of CeO₂(111) on 4 of MoSe₂(0001), with [11-2] along [11-20], in 38.0 Å² and 102 atoms; the film is strained by −0.3% and −0.3% in the plane and +0.6% along its normal", "values": {"valence_offset_eV": -1.83, "conduction_offset_eV": 0.25, "work_of_separation_J_per_m2": 0.37, "shortest_distance_across_A": 3.08, "interface_dipole_eV": 0.03, "alignment": "straddling (type I), with the lower conduction edge in MoSe₂ and the higher valence edge in MoSe₂"}, "standard_errors": {}, "definitions": {"valence_offset_eV": "The film's valence edge less the substrate's.", "conduction_offset_eV": "The film's conduction edge less the substrate's.", "work_of_separation_J_per_m2": "The energy to part the interface into two relaxed slabs, with the film still strained.", "shortest_distance_across_A": "The shortest distance between an atom of the substrate and one of the film.", "interface_dipole_eV": "How far joining raises the film's levels against the substrate's, from where a common vacuum level puts them."}, "search": ["the learned potential PET-MAD, with D3's dispersion, relaxed 32 placings, and has a work of separation of 0.52 J/m² for this one", "MoSe₂ ends, before relaxing and in one cell of its face, in Se, Mo at 1.7 Å", "CeO₂ ends, before relaxing and in one cell of its face, in O, Ce at 0.8 Å, O at 1.6 Å"], "other_endings": [], "bonding": "shortest distance across 3.08 Å (O–Se, the film's atom first); contacts within 1.17 times their covalent radii and 0.7 Å of both atoms' shortest: none", "structure": {"cell_A": [[6.62, 0.0, 0.0], [-3.31, 5.733, 0.0], [0.0, 0.0, 57.6]], "symbols": "Se Mo Se Se Mo Se Se Mo Se Se Mo Se Se Mo Se Se Mo Se Se Mo Se Se Mo Se Se Mo Se Se Mo Se Se Mo Se Se Mo Se Se Mo Se Se Mo Se Se Mo Se Se Mo Se O Ce O O Ce O O Ce O O Ce O O Ce O O Ce O O Ce O O Ce O O Ce O O Ce O O Ce O O Ce O O Ce O O Ce O O Ce O O Ce O O Ce O O Ce O", "substrate_atoms": 48, "positions_from_the_learned_potential_A": [[1.66, 0.96, 7.27], [0.0, 1.91, 8.92], [1.66, 0.95, 10.57], [0.0, 1.91, 13.85], [1.66, 0.96, 15.51], [0.0, 1.91, 17.17], [1.66, 0.96, 20.42], [0.0, 1.91, 22.08], [1.66, 0.96, 23.74], [0.0, 1.9, 26.96], [1.66, 0.95, 28.61], [-0.01, 1.89, 30.25], [0.0, 3.82, 7.27], [-1.65, 4.78, 8.92], [0.0, 3.82, 10.57], [-1.66, 4.78, 13.85], [0.0, 3.82, 15.51], [-1.66, 4.78, 17.17], [0.0, 3.82, 20.42], [-1.66, 4.78, 22.08], [0.0, 3.82, 23.74], [-1.65, 4.77, 26.96], [0.01, 3.81, 28.61], [-1.64, 4.77, 30.26], [4.97, 0.96, 7.27], [3.31, 1.91, 8.92], [4.97, 0.95, 10.57], [3.31, 1.91, 13.85], [4.96, 0.96, 15.51], [3.31, 1.91, 17.17], [4.96, 0.96, 20.42], [3.31, 1.91, 22.08], [4.96, 0.96, 23.74], [3.31, 1.91, 26.96], [4.96, 0.94, 28.61], [3.31, 1.92, 30.26], [3.31, 3.82, 7.27], [1.66, 4.78, 8.92], [3.31, 3.82, 10.57], [1.66, 4.78, 13.85], [3.31, 3.82, 15.51], [1.66, 4.78, 17.17], [3.31, 3.82, 20.42], [1.66, 4.78, 22.08], [3.31, 3.82, 23.74], [1.66, 4.77, 26.95], [3.32, 3.82, 28.61], [1.66, 4.77, 30.26], [2.66, 2.66, 50.33], [0.45, 2.66, 49.57], [1.56, 0.75, 48.77], [0.45, 2.66, 47.24], [1.56, 0.75, 46.44], [2.66, 2.66, 45.66], [1.56, 0.75, 44.1], [2.66, 2.66, 43.31], [0.46, 2.66, 42.52], [2.66, 2.66, 40.95], [0.46, 2.66, 40.16], [1.56, 0.75, 39.38], [0.46, 2.66, 37.82], [1.56, 0.75, 37.03], [2.66, 2.66, 36.24], [1.56, 0.75, 34.7], [2.66, 2.67, 33.91], [0.48, 2.69, 33.16], [-0.65, 4.57, 50.33], [3.76, 4.57, 49.57], [4.87, 2.66, 48.77], [3.76, 4.57, 47.24], [4.87, 2.66, 46.44], [-0.65, 4.57, 45.66], [4.87, 2.66, 44.1], [-0.65, 4.57, 43.31], [3.77, 4.57, 42.52], [-0.65, 4.57, 40.95], [3.77, 4.57, 40.16], [4.87, 2.66, 39.38], [3.77, 4.57, 37.82], [4.87, 2.66, 37.03], [-0.65, 4.57, 36.24], [4.87, 2.66, 34.7], [-0.64, 4.58, 33.91], [3.73, 4.58, 33.15], [5.97, 0.75, 50.33], [3.76, 0.75, 49.57], [1.56, 4.57, 48.77], [3.76, 0.75, 47.24], [1.56, 4.57, 46.44], [5.97, 0.75, 45.66], [1.56, 4.57, 44.1], [5.97, 0.75, 43.31], [3.77, 0.75, 42.52], [5.97, 0.75, 40.95], [3.77, 0.75, 40.16], [1.56, 4.57, 39.38], [3.77, 0.75, 37.82], [1.56, 4.57, 37.03], [5.97, 0.76, 36.24], [1.56, 4.58, 34.73], [5.97, 0.74, 33.9], [3.77, 0.71, 33.15]], "relaxed_positions_A": [[1.66, 0.96, 7.27], [0.0, 1.91, 8.92], [1.66, 0.95, 10.57], [0.0, 1.91, 13.85], [1.66, 0.96, 15.51], [0.0, 1.91, 17.17], [1.66, 0.96, 20.42], [0.0, 1.91, 22.08], [1.66, 0.96, 23.74], [-0.01, 1.89, 26.96], [1.65, 0.94, 28.61], [-0.02, 1.88, 30.26], [0.0, 3.82, 7.27], [-1.65, 4.78, 8.92], [0.0, 3.82, 10.57], [-1.66, 4.78, 13.85], [0.0, 3.82, 15.51], [-1.66, 4.78, 17.17], [0.0, 3.82, 20.42], [-1.66, 4.78, 22.08], [0.0, 3.82, 23.74], [-1.65, 4.76, 26.96], [0.0, 3.8, 28.61], [-1.64, 4.76, 30.27], [4.97, 0.96, 7.27], [3.31, 1.91, 8.92], [4.97, 0.95, 10.57], [3.31, 1.91, 13.85], [4.96, 0.96, 15.51], [3.31, 1.91, 17.17], [4.96, 0.96, 20.42], [3.31, 1.91, 22.08], [4.96, 0.96, 23.74], [3.3, 1.91, 26.96], [4.95, 0.94, 28.61], [3.3, 1.92, 30.27], [3.31, 3.82, 7.27], [1.66, 4.78, 8.92], [3.31, 3.82, 10.57], [1.66, 4.78, 13.85], [3.31, 3.82, 15.51], [1.66, 4.78, 17.17], [3.31, 3.82, 20.42], [1.66, 4.78, 22.08], [3.31, 3.82, 23.74], [1.65, 4.76, 26.96], [3.31, 3.82, 28.61], [1.65, 4.76, 30.28], [2.66, 2.67, 50.36], [0.46, 2.67, 49.6], [1.56, 0.76, 48.8], [0.46, 2.67, 47.27], [1.56, 0.76, 46.47], [2.67, 2.67, 45.69], [1.56, 0.76, 44.13], [2.67, 2.67, 43.34], [0.46, 2.67, 42.55], [2.67, 2.67, 40.98], [0.46, 2.67, 40.19], [1.56, 0.76, 39.41], [0.46, 2.67, 37.84], [1.56, 0.76, 37.05], [2.67, 2.67, 36.25], [1.56, 0.76, 34.72], [2.67, 2.68, 33.93], [0.48, 2.7, 33.18], [-0.65, 4.58, 50.36], [3.77, 4.58, 49.6], [4.87, 2.67, 48.8], [3.77, 4.58, 47.27], [4.87, 2.67, 46.47], [-0.64, 4.58, 45.69], [4.87, 2.67, 44.13], [-0.64, 4.58, 43.34], [3.77, 4.58, 42.55], [-0.64, 4.58, 40.98], [3.77, 4.58, 40.19], [4.87, 2.67, 39.41], [3.77, 4.58, 37.83], [4.87, 2.67, 37.05], [-0.65, 4.58, 36.25], [4.87, 2.67, 34.71], [-0.64, 4.58, 33.93], [3.74, 4.58, 33.18], [5.97, 0.76, 50.36], [3.77, 0.76, 49.6], [1.56, 4.58, 48.8], [3.77, 0.76, 47.27], [1.56, 4.58, 46.47], [5.98, 0.76, 45.69], [1.56, 4.58, 44.13], [5.98, 0.76, 43.34], [3.77, 0.76, 42.55], [5.98, 0.76, 40.98], [3.77, 0.76, 40.19], [1.56, 4.58, 39.41], [3.77, 0.76, 37.83], [1.56, 4.58, 37.05], [5.98, 0.76, 36.25], [1.57, 4.59, 34.74], [5.97, 0.75, 33.93], [3.78, 0.73, 33.17]], "largest_force_eV_per_A": 0.004}, "run_times": ["structure search with the learned potential PET-MAD and D3 (102 atoms): 118 s on 16 vCPUs (AMD EPYC).", "r²SCAN+rVV10 potentials and edges of a bulk crystal in our DFT code (6 atoms): 5 s on 16 vCPUs (AMD EPYC).", "HSE06 band edges of a bulk crystal in our DFT code (6 atoms): 9 s on 16 vCPUs (AMD EPYC).", "r²SCAN+rVV10 potentials and edges of a bulk crystal in our DFT code (3 atoms): 14 s on 16 vCPUs (AMD EPYC).", "HSE06 band edges of a bulk crystal in our DFT code (3 atoms): 74 s on 16 vCPUs (AMD EPYC).", "r²SCAN+rVV10 relaxation of a slab in our DFT code, 3 runs (54 to 102 atoms): 301 to 7,331 s each on 16 vCPUs (AMD EPYC, Intel Xeon).", "r²SCAN+rVV10 single point of a slab in our DFT code, 2 runs (54 to 102 atoms): 201 to 3,070 s each on 16 vCPUs (Intel Xeon).", "r²SCAN+rVV10 relaxation of a slab in our DFT code (48 atoms): 91 s on 16 vCPUs (Intel Xeon).", "r²SCAN+rVV10 single point of a slab in our DFT code (48 atoms): 27 s on 16 vCPUs (AMD EPYC)."]}